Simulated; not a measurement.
{"formula": "Rb2HPO4", "space_group": "P2_1", "property": "Bader charges", "method": {"name": "r²SCAN, with Bader's analysis of the density", "program": "our DFT code", "known_error": "In our tests on over 100 crystals, our DFT code's and VASP's mean charges of an element differed by 0.01 e in the median, and by about 0.3 e at most, in perchlorates, where our DFT code's match a calculation with all the electrons."}, "notes": ["Sites are numbered by element in the order of the structure's list, and are given only where an element's atoms differ by 0.05 e or more.", "A Bader charge is not an oxidation state: in a salt it's usually smaller, and in an alloy it also counts how the atoms share the space.", "Our own script averages the atoms' charges, and gives any maximum of the density on a bond between two like atoms of a non-metal or metalloid to those atoms.", "The remaining notes are on the crystal's structure and ground state.", "The gap in r²SCAN is typically 20 to 30% too narrow, by our tests."], "values": {"mean_charges_e": {"Rb": 0.89, "H": 0.64, "P": 3.84, "O": -1.56}, "charges_of_unlike_sites_e": {"O1": -1.6, "O2": -1.59, "O3": -1.48, "O4": -1.58}, "mean_basin_volumes_Å3": {"Rb": 26.8, "H": 1.4, "P": 3.0, "O": 18.5}}, "structure": {"cell": {"a": 6.064, "b": 7.989, "c": 6.161, "beta": 117.13}, "sites": [["Rb", "2a", 0.0096, 0, 0.4897], ["Rb", "2a", 0.3612, 0.2766, 0.2296], ["H", "2a", 0.4765, 0.9819, 0.0563], ["P", "2a", 0.3191, 0.7421, 0.1171], ["O", "2a", 0.1339, 0.7606, 0.8498], ["O", "2a", 0.2073, 0.7253, 0.2914], ["O", "2a", 0.477, 0.9175, 0.196], ["O", "2a", 0.4886, 0.1048, 0.846]], "relaxed_in": "r²SCAN", "starting_structure": "a guess, made by putting other elements into another crystal's structure, and relaxing or resizing it with learned potentials"}, "ground_state": {"method": "r²SCAN", "program": "our DFT code", "energy_above_hull_meV_per_atom": 0, "magnetic_order": "none"}, "run_times": {"this_property": ["Our DFT code, r²SCAN single point with Bader charges (16 atoms, 144 k-points): 17 s on 16 vCPUs (Intel Xeon)."]}}